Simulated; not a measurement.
{"property": "wetting of a surface by a metal: the energies of its first pseudomorphic layers", "metal": "Rh", "substrate": "W(110)", "series": ["Whole layers on W(110), by the metal", "Whole layers of Rh, by the substrate"], "slab": "The slab was cut from the bulk crystal, and its lowest 2 atoms are held. Its cell has 8 atoms.", "method": "Plane-wave PAW DFT, with a dipole correction, a 17×15 k-mesh and 0.15 eV of Gaussian smearing, from which the energies are extrapolated to none. r²SCAN+rVV10 (cutoff 450 eV) chose the structures. PBEsol (420 eV), rev-vdW-DF2 (420 eV) and RPBE (420 eV) relaxed those again wherever they give a value, with no wider search. Each of these has its own lattice constant. In the DFT code each final energy had a search for lower electronic states with collinear spins, which doesn't try every magnetic order. There is no spin–orbit, zero-point or thermal term, and no vibrations were calculated. The free atom is in each method's lowest state, which needn't be the real atom's.", "search": "Each layer has one atom in the face's smallest cell. It was relaxed from each deep hollow of the best stack so far. Each method then relaxed the best again from a shifted start with no symmetry, while the other places may be saddles. The buried layer began as the first, with its atom and the substrate's top one swapped. The face's smallest cell allows nothing with a longer period, such as a slightly denser or looser layer, a dislocation, a ripple, or an alloy or antiferromagnetic order within a layer, any of which could lie lower. The clean face is unreconstructed too, which favours wetting where the real one reconstructs.", "definitions": "A layer's energy is the best stack's with it less the best without it, for each atom, over the unstrained bulk metal. If the first is negative, a whole layer is lower than large islands on this bare surface, so the metal wets it in equilibrium. If it's positive, this pseudomorphic layer alone doesn't wet.", "known_errors": "This method missed our own mark against measurements. In r²SCAN+rVV10 the first layer's sign gave the observed growth in 29 of 35 pairs, and wrongly said 'wets' in 1 and 'does not wet' in 5, while guessing that metals alone are wetted gets 29. Most of the latter misses are cobalt's. Real growth needn't be in equilibrium, and no nitride or carbide was among those pairs. On twelve of their own faces, metals' layers, which should be zero, were within 0.04 eV of it (about 1% of their cohesive energies). The smallest cell can hold a layer that isn't stable. Growing a stack layer by layer can miss a lower one. ", "layers'_energies_over_the_bulk_metal_eV": {"layer 1": {"r²SCAN+rVV10": -0.83, "PBEsol": -0.77, "rev-vdW-DF2": -0.78, "RPBE": -0.86}, "layer 2": {"r²SCAN+rVV10": 0.46, "PBEsol": 0.56, "rev-vdW-DF2": 0.52, "RPBE": 0.47}, "layer 3": {"r²SCAN+rVV10": 0.23, "PBEsol": 0.19, "rev-vdW-DF2": 0.17, "RPBE": 0.18}}, "agreement_on_the_sign": {"layer 1": "all 4 methods agree", "layer 2": "all 4 methods agree", "layer 3": "all 4 methods agree"}, "first_layer's_change_of_the_surface_energy_J_per_m2": {"r²SCAN+rVV10": -1.87, "PBEsol": -1.75, "rev-vdW-DF2": -1.76, "RPBE": -1.91}, "first_layer's_binding_against_free_atoms_eV": {"r²SCAN+rVV10": 6.61, "PBEsol": 7.44, "rev-vdW-DF2": 6.89, "RPBE": 5.85}, "first_layer_buried_under_the_substrate's_top_layer_over_lying_on_it_eV": {"r²SCAN+rVV10": 0.99, "PBEsol": 0.87, "rev-vdW-DF2": 0.87, "RPBE": 0.97}, "free_atom's_unpaired_electrons": {"r²SCAN+rVV10": 3.0, "PBEsol": 3.0, "rev-vdW-DF2": 3.0, "RPBE": 3.0}, "bulk_metal_cohesive_energy_eV": {"r²SCAN+rVV10": 5.79, "PBEsol": 6.68, "rev-vdW-DF2": 6.11, "RPBE": 4.99}, "in_r²SCAN+rVV10": {"surface_cell_ang": [[2.738, 0.0], [1.825, 2.581]], "bulk_metal": "fcc, with a = 3.788 Å", "principal_strains_of_the_layers_percent": {"against its own fcc (111)": [18.0, -3.6], "against bcc (110) at the same volume per atom": [5.2, 5.2]}, "clean_slab": {"work_function_eV": 4.96}, "with 1 layer": {"neighbours_beneath_from_the_first_layer_up": ["2 W at 2.59 Å and 1 W at 2.61 Å"], "bader_charges_from_the_first_layer_up_e": [-0.43], "Hirshfeld_moments_from_the_first_layer_up_muB": [0.0], "top_layer's_d_band_centre_within_-10_to_8_eV_of_the_Fermi_level_eV": -1.89, "work_function_eV": 4.27, "atoms_ang": ["W 0.000 0.000 2.000", "W 0.913 1.291 4.236", "W 0.000 0.000 6.475", "W 0.912 1.292 8.708", "W -0.001 0.002 10.950", "W 0.911 1.294 13.181", "W -0.010 0.009 15.416", "W 0.883 1.314 17.662", "Rh 2.234 2.294 19.646"]}, "with 2 layers": {"neighbours_beneath_from_the_first_layer_up": ["2 W at 2.63 Å and 1 W at 2.71 Å", "1 Rh at 2.64 Å and 2 Rh at 2.69 Å, and straight above W at a depth of 4.14 Å"], "bader_charges_from_the_first_layer_up_e": [-0.29, -0.07], "Hirshfeld_moments_from_the_first_layer_up_muB": [0.4, 1.18], "top_layer's_d_band_centre_within_-10_to_8_eV_of_the_Fermi_level_eV": -1.73, "work_function_eV": 5.05, "atoms_ang": ["W 0.000 0.000 2.000", "W 0.913 1.291 4.236", "W 0.000 0.000 6.476", "W 0.914 1.291 8.709", "W 0.003 0.000 10.951", "W 0.918 1.289 13.183", "W 0.012 -0.005 15.421", "W 0.928 1.284 17.655", "Rh 1.460 2.846 19.708", "Rh 2.874 3.782 21.792"]}, "with 3 layers": {"neighbours_beneath_from_the_first_layer_up": ["1 W at 2.62 Å, 1 W at 2.63 Å and 1 W at 2.70 Å", "1 Rh at 2.66 Å and 2 Rh at 2.71 Å, and straight above W at a depth of 4.16 Å", "1 Rh at 2.62 Å and 2 Rh at 2.63 Å, and straight above Rh at a depth of 4.14 Å"], "top_layer's_other_places_over_this_one_eV": {"1 Rh at 2.60 Å and 2 Rh at 2.61 Å": 0.04}, "bader_charges_from_the_first_layer_up_e": [-0.34, 0.02, -0.04], "Hirshfeld_moments_from_the_first_layer_up_muB": [0.13, 1.01, 1.28], "top_layer's_d_band_centre_within_-10_to_8_eV_of_the_Fermi_level_eV": -1.76, "work_function_eV": 4.85, "atoms_ang": ["W 0.000 0.000 2.000", "W 0.913 1.291 4.236", "W 0.002 0.000 6.476", "W 0.916 1.290 8.709", "W 0.006 -0.002 10.950", "W 0.922 1.288 13.182", "W 0.017 -0.008 15.416", "W 0.935 1.280 17.650", "Rh 1.462 2.844 19.692", "Rh 2.881 3.777 21.808", "Rh 6.068 5.393 23.830"]}, "with the buried layer": {"top_atoms_ang": ["W 0.924 1.284 13.180", "W 0.008 -0.005 15.402", "Rh 0.543 1.553 17.523", "W 1.928 2.509 19.597"]}}, "run_times": ["r²SCAN+rVV10 relaxation of a bulk metal in the DFT code, 2 runs (1 atoms): 9 s each on 8 vCPUs (AMD EPYC).", "r²SCAN+rVV10 relaxation of a clean slab (8 atoms): 81 s on 16 vCPUs (AMD EPYC).", "r²SCAN+rVV10 relaxation of whole layers, with the search for lower states, in the DFT code, 10 runs (9 to 11 atoms): 173 to 603 s each on 8 vCPUs (AMD EPYC).", "r²SCAN+rVV10 relaxation of whole layers from a shifted start, with no symmetry, in the DFT code, 4 runs (9 to 11 atoms): 54 to 171 s each on 8 vCPUs (AMD EPYC).", "PBEsol relaxation of a bulk metal in the DFT code, 2 runs (1 atoms): 8 s each on 8 vCPUs (AMD EPYC).", "PBEsol relaxation of a clean slab (8 atoms): 12 s on 16 vCPUs (AMD EPYC).", "PBEsol relaxation of whole layers, with the search for lower states, in the DFT code, 4 runs (9 to 11 atoms): 72 to 281 s each on 8 vCPUs (AMD EPYC).", "PBEsol relaxation of whole layers from a shifted start, with no symmetry, in the DFT code, 4 runs (9 to 11 atoms): 31 to 183 s each on 8 vCPUs (AMD EPYC).", "rev-vdW-DF2 relaxation of a bulk metal in the DFT code, 2 runs (1 atoms): 8 to 12 s each on 8 vCPUs (AMD EPYC).", "rev-vdW-DF2 relaxation of a clean slab (8 atoms): 13 s on 16 vCPUs (AMD EPYC).", "rev-vdW-DF2 relaxation of whole layers, with the search for lower states, in the DFT code, 4 runs (9 to 11 atoms): 78 to 316 s each on 8 vCPUs (AMD EPYC).", "rev-vdW-DF2 relaxation of whole layers from a shifted start, with no symmetry, in the DFT code, 4 runs (9 to 11 atoms): 35 to 118 s each on 8 vCPUs (AMD EPYC).", "RPBE relaxation of a bulk metal in the DFT code, 2 runs (1 atoms): 7 to 8 s each on 8 vCPUs (AMD EPYC).", "RPBE relaxation of a clean slab (8 atoms): 15 s on 16 vCPUs (AMD EPYC).", "RPBE relaxation of whole layers, with the search for lower states, in the DFT code, 4 runs (9 to 11 atoms): 84 to 207 s each on 8 vCPUs (AMD EPYC).", "RPBE relaxation of whole layers from a shifted start, with no symmetry, in the DFT code, 4 runs (9 to 11 atoms): 36 to 246 s each on 8 vCPUs (AMD EPYC).", "r²SCAN+rVV10 single point of a clean slab, with the search for lower states, in the DFT code (8 atoms): 69 s on 16 vCPUs (AMD EPYC).", "r²SCAN+rVV10 states of a free atom in the DFT code (1 atoms): 35 s on 8 vCPUs (AMD EPYC).", "PBEsol single point of a clean slab, with the search for lower states, in the DFT code (8 atoms): 36 s on 16 vCPUs (AMD EPYC).", "PBEsol states of a free atom in the DFT code (1 atoms): 15 s on 8 vCPUs (AMD EPYC).", "rev-vdW-DF2 single point of a clean slab, with the search for lower states, in the DFT code (8 atoms): 37 s on 16 vCPUs (AMD EPYC).", "rev-vdW-DF2 states of a free atom in the DFT code (1 atoms): 26 s on 8 vCPUs (AMD EPYC).", "RPBE single point of a clean slab, with the search for lower states, in the DFT code (8 atoms): 39 s on 16 vCPUs (AMD EPYC).", "RPBE states of a free atom in the DFT code (1 atoms): 13 s on 8 vCPUs (AMD EPYC)."]}